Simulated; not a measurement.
{"material": "Pm-3m YAg(100) on Pmc2₁ ScAlN₂(010) [wurtzite (10-10)]", "family": "metals on semiconductors and insulators", "design": {"substrate": "ScAlN2", "film": "YAg", "fit": 1}, "method": "One abrupt interface between two stoichiometric slabs in vacuum, at 0 K, with the film strained to the substrate. Indices are on the axes of each space group's standard setting. Each crystal was relaxed beforehand in r²SCAN+rVV10 in VASP. The learned potential PET-MAD ranked its faces and endings, and with D3 chose the arrangement, and but for magnetic metals and some other magnets set the film's thinning and inner displacements and each slab's far face, which DFT holds as they are. r²SCAN+rVV10 in our DFT code (PAW, 480 eV, dipole correction) relaxed up to 6 Å on each side of the interface, and the same atoms of each slab alone, for up to three pairs of endings. The values are those of the pair with the highest work of separation less the cost of its two cuts, which is the potential's less what the bare slabs gain in DFT. Band edges are those of the unstrained bulk crystals in HSE06, plus any spin–orbit shift from r²SCAN in VASP, lined up by the atoms' potentials in each slab's middle, and followed to the interface along any field there.", "check_against_measurements": {"summary": "The barriers were compared with published measurements on 249 pairs, whatever face was measured and with a pair's two barriers related by its measured gap, and were 0.45 eV off for electrons and 0.53 for holes (root mean square), with the largest misses on wide gaps. Their differences between two substrates under one metal beat predicting none, though for electrons only narrowly without the gaps of over 5 eV, but those between two metals on one substrate didn't: they were 0.44 eV off against 0.38, though 70% of those measured at 0.2 eV or more had the right sign. The works were compared with those of 62 pairs, mostly from liquid drops on ceramics or glass and then raised by 28% (the median by which the solid metals' calculated surface energies exceed their liquids' measured surface tensions), and were 0.76 J/m² too high on average, most of all on nitrides, SiC and diamond, and their differences were worse than predicting none (1.04 against 0.54 J/m²). The dipole is unchecked. Where two metals' barriers were calculated to differ by 0.65 eV or more, the measured difference was typically a third of that, so a ranking of metals is the calculation's, and may not hold in real contacts. The 25 electron barriers that were calculated at 0.6 eV or less, with 1.5 eV or more for holes, were 0.5 eV too low on average. About a fifth of the library was added after this comparison: most of its magnets, ordered alloys and semimetals, every crystal of over 24 atoms, and those with Pr, Nd or a noble gas. Eleven electron barriers with those metals, seven of them Cr's, were then 0.77 eV off, or 0.43 without Cr on BN, which was 2.2 eV too low. Three more were stopped unfinished.", "properties": {"electron barrier": {"bar": "missed, with an error in a change of substrate of 0.63 eV, against a bar of 0.40 and 1.31 for predicting no change", "least_change_taken_as_resolved": "0.65 eV"}, "hole barrier": {"bar": "missed, with an error in a change of substrate of 0.80 eV, against a bar of 0.40 and 1.71 for predicting no change", "least_change_taken_as_resolved": "0.8 eV"}}, "failed": {"a barrier's change between two metals on one substrate": "an error of 0.44 eV, against a bar of 0.40 and 0.38 for predicting no change", "work of separation": "an error in a change of 1.04 J/m², against a bar of 0.45 and 0.54 for predicting no change"}}, "known_limit": "Against measurements of liquid metals on crystals with a gap, this method's works of separation did worse than predicting no change. They are those of ideal, clean faces, and can be many times the measured ones, above all on diamond, SiC and nitrides.", "warnings": ["Under this face, ScAlN₂'s ordered cell has planes with unlike shares of Sc and Al, where a random alloy's are alike. So its bare levels and the values belong to this ordering and ending, and needn't be the alloy's.", "ScAlN₂ is a small ordered cell, which stands for a crystal whose mixed atoms are usually disordered. Its gap and band edges may differ from a random one's by a few tenths of an eV.", "Nothing tests how far the two crystals would react in time, or whether this interface could be grown. Other faces, endings or oxygen contents can give very different values."], "substrate": {"formula": "ScAlN2", "space_group": "Pmc2_1", "lattice_lengths_A": [3.322, 5.916, 4.934], "face": "(010)", "cells_in_the_ending": 1, "outer_planes_before_relaxing": "ScN, AlN at 1.0 Å, AlN at 2.8 Å", "on_the_relaxed_bare_face": "each element's outermost atom lies at a depth of 0.0 Å for Sc, 0.0 Å for N and 0.9 Å for Al", "hse06_gap_eV": 4.21, "r2scan_rvv10_gap_without_spin_orbit_coupling_eV": 3.37, "spin_orbit_coupling_included": false, "bare_ionisation_energy_eV": 4.51, "bare_electron_affinity_eV": 0.3}, "film": {"formula": "YAg", "space_group": "Pm-3m", "lattice_lengths_A": [3.61, 3.61, 3.61], "face": "(100)", "cells_in_the_ending": 1, "outer_planes_before_relaxing": "Y, Ag at 1.8 Å", "on_the_relaxed_bare_face": "each element's outermost atom lies at a depth of 0.0 Å for Y and 1.7 Å for Ag", "note": "The lattice lengths are the unstrained crystal's, and the bare levels the strained film's.", "bare_work_function_eV": 3.53}, "fit": "4 cells of YAg(100) on 3 of ScAlN₂(010), with [011] along [001], in 49.2 Å² and 128 atoms; the film is strained by −2.4% and −3.4% in the plane and +3.4% along its normal", "values": {"electron_barrier_eV": 1.63, "hole_barrier_eV": 2.58, "work_of_separation_J_per_m2": 1.93, "shortest_distance_across_A": 2.31, "interface_dipole_eV": 1.6}, "standard_errors": {}, "definitions": {"electron_barrier_eV": "The substrate's conduction edge less the Fermi level.", "hole_barrier_eV": "The Fermi level less the substrate's valence edge.", "work_of_separation_J_per_m2": "The energy to part the interface into two relaxed slabs, with the film still strained.", "shortest_distance_across_A": "The shortest distance between an atom of the substrate and one of the film.", "interface_dipole_eV": "How far joining raises the film's levels against the substrate's, from where a common vacuum level puts them."}, "search": ["the learned potential PET-MAD, with D3's dispersion, relaxed 32 placings of 2 pairs of endings, and has a work of separation of 2.01 J/m² for this one", "ScAlN₂ ends, before relaxing and in one cell of its face, in ScN, AlN at 1.0 Å, AlN at 2.8 Å", "YAg ends, before relaxing and in one cell of its face, in Y, Ag at 1.8 Å", "ScAlN₂'s indices are on its ordered cell's axes, and its (010) is the (10-10) face of its parent wurtzite"], "other_endings": ["in the same DFT with YAg ending in Ag, Y at 1.8 Å, which ranks 0.47 J/m² behind: electron barrier 2.15 eV, hole barrier 2.06 eV, dipole +1.58 eV and work of separation 1.47 J/m², with a bare work function of 4.03 eV for YAg and Ag–N nearest across (its joined cell's furthest atom, of Ag, moved 0.52 Å)"], "bonding": "shortest distance across 2.31 Å (Y–N, the film's atom first); contacts within 1.17 times their covalent radii and 0.7 Å of both atoms' shortest: Y–N 6.1 per nm² at 2.31–2.43 Å, Y–Al 2.0 per nm² at 2.96 Å, Y–Sc 8.1 per nm² at 3.42–4.09 Å", "structure": {"cell_A": [[0.0, 4.934, 0.0], [-9.965, 0.0, 0.0], [0.0, 0.0, 50.4]], "symbols": "Sc N Al N N Al N Sc Sc N Al N N Al N Sc Sc N Al N N Al N Sc Sc N Al N N Al N Sc Sc N Al N N Al N Sc Sc N Al N N Al N Sc Sc N Al N N Al N Sc Sc N Al N N Al N Sc Sc N Al N N Al N Sc Sc N Al N N Al N Sc Sc N Al N N Al N Sc Sc N Al N N Al N Sc Ag Y Ag Y Ag Y Ag Y Ag Y Ag Y Ag Y Ag Y Ag Y Ag Y Ag Y Ag Y Ag Y Ag Y Ag Y Ag Y", "substrate_atoms": 96, "positions_from_the_learned_potential_A": [[-6.65, 4.9, 6.58], [-6.65, 2.86, 6.61], [-4.99, 2.43, 7.45], [-4.99, 0.51, 7.59], [-4.99, 2.97, 9.26], [-4.99, 4.84, 9.38], [-6.65, 0.31, 10.29], [-6.65, 2.47, 10.33], [-6.64, 0.0, 12.4], [-6.64, 2.77, 12.45], [-4.98, 2.38, 13.38], [-4.98, 0.5, 13.5], [-4.98, 2.96, 15.15], [-4.98, 4.84, 15.27], [-6.64, 0.31, 16.19], [-6.64, 2.47, 16.24], [-6.64, 0.0, 18.32], [-6.64, 2.77, 18.37], [-4.98, 2.38, 19.29], [-4.98, 0.5, 19.41], [-4.98, 2.96, 21.06], [-4.98, 4.84, 21.18], [-6.64, 0.31, 22.11], [-6.64, 2.47, 22.16], [-6.68, 0.0, 24.2], [-6.67, 2.78, 24.27], [-4.98, 2.38, 25.09], [-4.98, 0.51, 25.22], [-4.98, 2.98, 26.86], [-4.98, 4.85, 26.95], [-6.53, 0.3, 28.08], [-6.6, 2.46, 27.96], [-3.33, 4.9, 6.58], [-3.33, 2.86, 6.61], [-1.67, 2.43, 7.45], [-1.67, 0.51, 7.59], [-1.67, 2.97, 9.26], [-1.67, 4.84, 9.38], [-3.33, 0.31, 10.29], [-3.33, 2.47, 10.33], [-3.32, 0.0, 12.4], [-3.32, 2.77, 12.45], [-1.66, 2.38, 13.38], [-1.66, 0.5, 13.5], [-1.66, 2.96, 15.15], [-1.66, 4.84, 15.27], [-3.32, 0.31, 16.19], [-3.32, 2.47, 16.24], [-3.32, 0.0, 18.32], [-3.32, 2.77, 18.37], [-1.66, 2.38, 19.29], [-1.66, 0.5, 19.41], [-1.66, 2.96, 21.06], [-1.66, 4.84, 21.18], [-3.32, 0.31, 22.11], [-3.32, 2.47, 22.16], [-3.29, 0.0, 24.2], [-3.29, 2.78, 24.27], [-1.65, 2.39, 25.2], [-1.66, 0.51, 25.38], [-1.66, 2.98, 26.99], [-1.69, 4.86, 27.16], [-3.44, 0.3, 28.08], [-3.36, 2.46, 27.95], [-0.01, 4.9, 6.58], [-0.01, 2.86, 6.61], [-8.31, 2.43, 7.45], [-8.31, 0.51, 7.59], [-8.31, 2.97, 9.26], [-8.31, 4.84, 9.38], [-0.0, 0.31, 10.29], [-0.0, 2.47, 10.33], [0.0, 0.0, 12.4], [0.0, 2.77, 12.45], [-8.3, 2.38, 13.38], [-8.3, 0.5, 13.5], [-8.3, 2.96, 15.15], [-8.3, 4.84, 15.27], [0.0, 0.31, 16.19], [0.0, 2.47, 16.24], [0.0, 0.0, 18.32], [0.0, 2.77, 18.37], [-8.3, 2.38, 19.29], [-8.3, 0.5, 19.41], [-8.3, 2.96, 21.06], [-8.3, 4.84, 21.18], [0.0, 0.31, 22.11], [0.0, 2.47, 22.16], [-9.96, 0.01, 24.25], [-9.96, 2.78, 24.3], [-8.31, 2.39, 25.2], [-8.3, 0.51, 25.38], [-8.31, 2.98, 27.0], [-8.27, 4.86, 27.16], [-0.0, 0.31, 28.14], [-9.96, 2.47, 28.07], [-5.04, 2.21, 43.82], [-5.04, 4.68, 42.02], [-5.04, 2.21, 40.14], [-5.04, 4.68, 38.3], [-5.04, 2.21, 36.43], [-5.05, 4.61, 34.34], [-4.99, 2.04, 32.61], [-4.98, 0.08, 29.91], [-0.06, 2.21, 43.82], [-0.06, 4.68, 42.02], [-0.06, 2.21, 40.14], [-0.06, 4.68, 38.3], [-0.06, 2.21, 36.43], [-0.07, 4.66, 34.49], [-0.02, 2.15, 32.83], [-0.01, 0.03, 30.42], [-7.53, 4.68, 43.82], [-7.53, 2.21, 42.02], [-7.53, 4.68, 40.14], [-7.53, 2.21, 38.3], [-7.53, 4.68, 36.43], [-7.5, 2.22, 34.67], [-7.6, 4.92, 32.67], [-7.52, 2.49, 31.22], [-2.55, 4.68, 43.82], [-2.55, 2.21, 42.02], [-2.55, 4.68, 40.14], [-2.55, 2.21, 38.3], [-2.55, 4.68, 36.43], [-2.57, 2.22, 34.66], [-2.53, 4.93, 32.63], [-2.46, 2.49, 31.2]], "relaxed_positions_A": [[-6.65, 4.9, 6.58], [-6.65, 2.86, 6.61], [-4.99, 2.43, 7.45], [-4.99, 0.51, 7.59], [-4.99, 2.97, 9.26], [-4.99, 4.84, 9.38], [-6.65, 0.31, 10.29], [-6.65, 2.47, 10.33], [-6.64, 0.0, 12.4], [-6.64, 2.77, 12.45], [-4.98, 2.38, 13.38], [-4.98, 0.5, 13.5], [-4.98, 2.96, 15.15], [-4.98, 4.84, 15.27], [-6.64, 0.31, 16.19], [-6.64, 2.47, 16.24], [-6.64, 0.0, 18.32], [-6.64, 2.77, 18.37], [-4.98, 2.38, 19.29], [-4.98, 0.5, 19.41], [-4.98, 2.96, 21.06], [-4.98, 4.84, 21.18], [-6.64, 0.31, 22.11], [-6.64, 2.47, 22.16], [-6.68, 0.0, 24.21], [-6.67, 2.78, 24.26], [-4.99, 2.37, 25.12], [-4.99, 0.5, 25.21], [-4.99, 2.97, 26.87], [-4.99, 4.84, 26.95], [-6.52, 0.32, 28.03], [-6.62, 2.47, 27.99], [-3.33, 4.9, 6.58], [-3.33, 2.86, 6.61], [-1.67, 2.43, 7.45], [-1.67, 0.51, 7.59], [-1.67, 2.97, 9.26], [-1.67, 4.84, 9.38], [-3.33, 0.31, 10.29], [-3.33, 2.47, 10.33], [-3.32, 0.0, 12.4], [-3.32, 2.77, 12.45], [-1.66, 2.38, 13.38], [-1.66, 0.5, 13.5], [-1.66, 2.96, 15.15], [-1.66, 4.84, 15.27], [-3.32, 0.31, 16.19], [-3.32, 2.47, 16.24], [-3.32, 0.0, 18.32], [-3.32, 2.77, 18.37], [-1.66, 2.38, 19.29], [-1.66, 0.5, 19.41], [-1.66, 2.96, 21.06], [-1.66, 4.84, 21.18], [-3.32, 0.31, 22.11], [-3.32, 2.47, 22.16], [-3.29, 0.0, 24.21], [-3.3, 2.78, 24.26], [-1.65, 2.38, 25.22], [-1.66, 0.5, 25.38], [-1.65, 2.97, 26.99], [-1.69, 4.85, 27.19], [-3.45, 0.32, 28.03], [-3.35, 2.47, 27.99], [-0.01, 4.9, 6.58], [-0.01, 2.86, 6.61], [-8.31, 2.43, 7.45], [-8.31, 0.51, 7.59], [-8.31, 2.97, 9.26], [-8.31, 4.84, 9.38], [-0.0, 0.31, 10.29], [-0.0, 2.47, 10.33], [0.0, 0.0, 12.4], [0.0, 2.77, 12.45], [-8.3, 2.38, 13.38], [-8.3, 0.5, 13.5], [-8.3, 2.96, 15.15], [-8.3, 4.84, 15.27], [0.0, 0.31, 16.19], [0.0, 2.47, 16.24], [0.0, 0.0, 18.32], [0.0, 2.77, 18.37], [-8.3, 2.38, 19.29], [-8.3, 0.5, 19.41], [-8.3, 2.96, 21.06], [-8.3, 4.84, 21.18], [0.0, 0.31, 22.11], [0.0, 2.47, 22.16], [-9.97, 0.01, 24.27], [-9.97, 2.78, 24.28], [-8.32, 2.38, 25.22], [-8.31, 0.5, 25.38], [-8.32, 2.97, 26.99], [-8.28, 4.85, 27.19], [-0.01, 0.3, 28.15], [-9.97, 2.47, 28.1], [-5.02, 2.22, 43.9], [-5.02, 4.68, 42.1], [-5.02, 2.22, 40.23], [-5.02, 4.69, 38.39], [-5.02, 2.22, 36.52], [-5.02, 4.59, 34.5], [-5.0, 1.94, 32.8], [-4.98, 0.09, 29.91], [-0.04, 2.22, 43.9], [-0.04, 4.68, 42.1], [-0.04, 2.22, 40.23], [-0.04, 4.69, 38.39], [-0.04, 2.22, 36.52], [-0.04, 4.68, 34.52], [-0.02, 2.15, 32.79], [-0.02, 0.02, 30.44], [-7.51, 4.69, 43.9], [-7.51, 2.22, 42.1], [-7.51, 4.69, 40.23], [-7.51, 2.22, 38.39], [-7.51, 4.69, 36.52], [-7.51, 2.24, 34.78], [-7.54, 4.98, 32.75], [-7.46, 2.54, 31.31], [-2.53, 4.69, 43.9], [-2.53, 2.22, 42.1], [-2.53, 4.69, 40.23], [-2.53, 2.22, 38.39], [-2.53, 4.69, 36.52], [-2.53, 2.24, 34.78], [-2.52, 4.98, 32.74], [-2.54, 2.54, 31.31]], "largest_force_eV_per_A": 0.04}, "run_times": ["structure search with the learned potential PET-MAD and D3 (128 atoms): 210 s on 16 vCPUs (AMD EPYC).", "r²SCAN+rVV10 potentials and edges of a bulk crystal in our DFT code (8 atoms): 4 s on 16 vCPUs (AMD EPYC).", "HSE06 band edges of a bulk crystal in our DFT code (8 atoms): 5 s on 16 vCPUs (AMD EPYC).", "r²SCAN+rVV10 relaxation of a slab in our DFT code, 3 runs (96 to 128 atoms): 85 to 591 s each on 16 vCPUs (Intel Xeon).", "r²SCAN+rVV10 single point of a slab in our DFT code, 3 runs (96 to 128 atoms): 107 to 993 s each on 16 vCPUs (Intel Xeon).", "r²SCAN+rVV10 relaxation of a slab in our DFT code, 2 runs (32 atoms): 63 to 96 s each on 16 vCPUs (Intel Xeon).", "r²SCAN+rVV10 single point of a slab in our DFT code, 2 runs (32 atoms): 219 to 315 s each on 16 vCPUs (Intel Xeon)."]}